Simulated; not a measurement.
{"formula": "Mo3OsBe8", "space_group": "P3m1", "property": "orbital make-up of the electronic states", "method": {"name": "r²SCAN, with Löwdin's projections of the states", "program": "our DFT code", "known_error": "In our tests on 61 crystals, our DFT code and VASP agreed within 0.05 eV on a centre and 1 point on a share nine times in ten, but another choice of orbitals often changes a share by 10 to 60% of itself, and typically moves a centre by 0.1 eV, or by 0.3 for an early metal's d and 0.7 for a metal's p."}, "notes": ["Our DFT code projects the states on free atoms' orbitals, made orthogonal by Löwdin's method, and our own script averages over energy, so counts and shares are approximate.", "A shell's centre is the mean energy of the middle 80% of its filled states, over all its element's atoms, and its marks are the means around their 10% and 90% points. Its count includes its share of the bonds, so a formally empty shell has one too.", "Energies are from the Fermi level, and states are counted down to −12 eV, or −17 for Mo 4d. A shell may have gaps between its marks, so its centre is a mean and needn't be a level. Weight in a distant band can pull a mark far out, and the centre too.", "Densities of states are of both spins, and are converged to about 5%, except beside narrow peaks and in dips. Those at the Fermi level are averaged over about 0.1 eV, so beside a steep edge they take in its tail.", "The rest of the states lies in shells that aren't named, such as most elements' outer s, or in no orbital, as between the atoms. Most metals' empty p shells aren't projected on, so their neighbours' counts and shares take in part of that weight.", "These states are calculated without spin–orbit coupling, which would split Os 5d."], "values": {"filled_shells": {"Mo 4d": {"electrons_per_atom": 5.1, "centre_eV": -2.79, "lower_mark_eV": -5.6, "upper_mark_eV": -0.9}, "Os 5d": {"electrons_per_atom": 6.7, "centre_eV": -3.61, "lower_mark_eV": -5.8, "upper_mark_eV": -1.5}}, "states_at_the_fermi_level_per_eV_per_atom": 0.26, "mean_states_per_eV_per_atom_in_ranges_from_the_fermi_level": {"−1.5 to 0 eV": 0.33, "−0.3 to 0 eV": 0.29, "0 to 0.3 eV": 0.25, "0 to 1.5 eV": 0.34}, "shares_at_the_fermi_level_percent": {"Mo 4d": 58, "Os 5d": 16, "the rest": 26}, "states_at_the_fermi_level_per_eV_per_atom_of_its_element": {"Mo 4d": 0.61, "Os 5d": 0.5}}, "structure": {"cell": {"a": 4.402, "c": 7.215}, "sites": [["Mo", "1a", 0, 0, 0], ["Mo", "1a", 0, 0, 0.3739], ["Mo", "1b", "1/3", "2/3", 0.5015], ["Os", "1b", "1/3", "2/3", 0.8738], ["Be", "1c", "2/3", "1/3", 0.4417], ["Be", "1c", "2/3", "1/3", 0.9385], ["Be", "3d", 0.4974, 0.5026, 0.1856], ["Be", "3d", 0.836, 0.164, 0.6912]], "relaxed_in": "r²SCAN", "starting_structure": "a guess, made by putting other elements into another crystal's structure, and relaxing or resizing it with learned potentials"}, "ground_state": {"method": "r²SCAN", "program": "our DFT code", "energy_above_hull_meV_per_atom": 0, "magnetic_order": "none"}, "notes_on_the_results": {"notes": ["Within 1.5 eV of the Fermi level the density of states, per eV and atom and averaged over about 0.1 eV, is highest (0.56) at −1.45 eV. Within 1.5 eV of the Fermi level it is lowest (0.15) at −1.05 eV."]}, "run_times": {"this_property": ["Our DFT code, r²SCAN single point with density of states (12 atoms, 405 k-points, 2,601-point k-mesh for the density of states): 30 s on 16 vCPUs (Intel Xeon)."]}}